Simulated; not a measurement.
{"series": "Wet etching by two HF, with 3 further water molecules: SiF₃ bound to a bridging C", "what_changes": "the group that leaves", "about": "These values are gathered from the members' own records, and the series may have further members that aren't given here. A pair of members is compared in the methods that have both. The methods disagree on it if two put it in opposite orders, each by more than any stated margin, and it's otherwise too close to tell if one is within that margin. Signs are counted likewise. A percentage is null where the mean size is within the margin. Agreement between methods doesn't show that they're right.", "quantities": [{"quantity": "the free-energy barrier at 25 °C, in kJ/mol, as the largest rise from the separate reactants, their complex or an intermediate", "methods_and_checks": ["Each cluster is a free molecule, whose name gives the bond that breaks after a dash, or as atoms 1 and 2 of its SMILES, and one step's rate isn't a film's etch rate. The functionals' values are def2-TZVPD single points by PySCF 2.15.1, in SMD water unless another continuum is named, on B3LYP-D4's structures, which a learned potential proposed, and with B3LYP-D4's vibrations. Any CCSD(T) is Psi4 1.11's DLPNO, with MP2's correction to the basis limit and ωB97M-V's solvation. The separate reactants are the cluster alone, and the etchant with its waters, each at 1 mol/L but for water, which is pure. Every method's barrier is along the path whose top is the lowest found by ωB97M-V, though it may start from a minimum beside that path, and every method's highest free energy is on that same path, which needn't be the lowest by the other methods. These calculations missed their check against measurements. ωB97M-V's barriers are 13 kJ/mol (17%) off on average for molecules in water, and order 49 of 53 clearly different pairs rightly, but its differences are about as far off as the measured ones are large. Against films' etch rates it's 27 kJ/mol (30%) off for Si, Ge and their compounds, and 44 (54%) too low for metals' oxides. It orders only 24 of 35 clear pairs of films rightly, and wrongly makes nitride faster than silica in dilute HF, and Ge slower than Si in H₂O₂.", "The etchant's parts start together, and the cost of bringing them together from a dilute bath is left out."], "members": [{"member": "SiF₃–CH₃", "note": "Associative. Its zero leaves out the coming together of HF and HF from a dilute bath, whose free energy is +4 kJ/mol by ωB97M-V at 1 mol/L, from three waters round each.", "ωB97M-V": 141.2, "PBE0-D3(BJ)": 141.7, "r²SCAN-D4": 123.0, "LC-ωPBE-D3(BJ)": 143.7, "CCSD(T)": 151.9, "ωB97M-V in C-PCM": 154.6}, {"member": "SiF₃–CH₂SiH₃", "note": "Associative. Its zero leaves out the coming together of HF and HF from a dilute bath, whose free energy is +4 kJ/mol by ωB97M-V at 1 mol/L, from three waters round each.", "ωB97M-V": 139.9, "PBE0-D3(BJ)": 140.7, "r²SCAN-D4": 123.5, "LC-ωPBE-D3(BJ)": 142.7, "CCSD(T)": 153.0, "ωB97M-V in C-PCM": 155.1}], "agreement": {"margin": 4.0, "all methods": {"on_each_member's_sign": {"agree": 2, "disagree": 0}, "on_each_pair's_order": {"agree": 0, "disagree": 0, "too_close_to_tell": 1}}, "PBE0-D3(BJ) against ωB97M-V": {"on_each_member's_sign": {"agree": 2, "disagree": 0}, "on_each_pair's_order": {"agree": 0, "disagree": 0, "too_close_to_tell": 1}, "mean_difference": 0.65, "mean_absolute_difference_as_percent_of_the_mean_size": 0.5, "mean_absolute_difference_in_changes_between_members_as_percent_of_their_mean_size": null}, "r²SCAN-D4 against ωB97M-V": {"on_each_member's_sign": {"agree": 2, "disagree": 0}, "on_each_pair's_order": {"agree": 0, "disagree": 0, "too_close_to_tell": 1}, "mean_difference": -17.3, "mean_absolute_difference_as_percent_of_the_mean_size": 12.3, "mean_absolute_difference_in_changes_between_members_as_percent_of_their_mean_size": null}, "LC-ωPBE-D3(BJ) against ωB97M-V": {"on_each_member's_sign": {"agree": 2, "disagree": 0}, "on_each_pair's_order": {"agree": 0, "disagree": 0, "too_close_to_tell": 1}, "mean_difference": 2.65, "mean_absolute_difference_as_percent_of_the_mean_size": 1.9, "mean_absolute_difference_in_changes_between_members_as_percent_of_their_mean_size": null}, "CCSD(T) against ωB97M-V": {"on_each_member's_sign": {"agree": 2, "disagree": 0}, "on_each_pair's_order": {"agree": 0, "disagree": 0, "too_close_to_tell": 1}, "mean_difference": 11.9, "mean_absolute_difference_as_percent_of_the_mean_size": 8.5, "mean_absolute_difference_in_changes_between_members_as_percent_of_their_mean_size": null}, "ωB97M-V in C-PCM against ωB97M-V": {"on_each_member's_sign": {"agree": 2, "disagree": 0}, "on_each_pair's_order": {"agree": 0, "disagree": 0, "too_close_to_tell": 1}, "mean_difference": 14.3, "mean_absolute_difference_as_percent_of_the_mean_size": 10.2, "mean_absolute_difference_in_changes_between_members_as_percent_of_their_mean_size": null}}}, {"quantity": "the path's highest free energy above the separate reactants at 25 °C, in kJ/mol", "methods_and_checks": ["Each cluster is a free molecule, whose name gives the bond that breaks after a dash, or as atoms 1 and 2 of its SMILES, and one step's rate isn't a film's etch rate. The functionals' values are def2-TZVPD single points by PySCF 2.15.1, in SMD water unless another continuum is named, on B3LYP-D4's structures, which a learned potential proposed, and with B3LYP-D4's vibrations. Any CCSD(T) is Psi4 1.11's DLPNO, with MP2's correction to the basis limit and ωB97M-V's solvation. The separate reactants are the cluster alone, and the etchant with its waters, each at 1 mol/L but for water, which is pure. Every method's barrier is along the path whose top is the lowest found by ωB97M-V, though it may start from a minimum beside that path, and every method's highest free energy is on that same path, which needn't be the lowest by the other methods. These calculations missed their check against measurements. ωB97M-V's barriers are 13 kJ/mol (17%) off on average for molecules in water, and order 49 of 53 clearly different pairs rightly, but its differences are about as far off as the measured ones are large. Against films' etch rates it's 27 kJ/mol (30%) off for Si, Ge and their compounds, and 44 (54%) too low for metals' oxides. It orders only 24 of 35 clear pairs of films rightly, and wrongly makes nitride faster than silica in dilute HF, and Ge slower than Si in H₂O₂.", "The etchant's parts start together, and the cost of bringing them together from a dilute bath is left out."], "members": [{"member": "SiF₃–CH₃", "ωB97M-V": 141.2, "PBE0-D3(BJ)": 141.7, "r²SCAN-D4": 123.0, "LC-ωPBE-D3(BJ)": 143.7, "CCSD(T)": 151.9, "ωB97M-V in C-PCM": 154.6}, {"member": "SiF₃–CH₂SiH₃", "ωB97M-V": 139.9, "PBE0-D3(BJ)": 140.7, "r²SCAN-D4": 123.5, "LC-ωPBE-D3(BJ)": 142.7, "CCSD(T)": 153.0, "ωB97M-V in C-PCM": 155.1}], "agreement": {"margin": 4.0, "all methods": {"on_each_member's_sign": {"agree": 2, "disagree": 0}, "on_each_pair's_order": {"agree": 0, "disagree": 0, "too_close_to_tell": 1}}, "PBE0-D3(BJ) against ωB97M-V": {"on_each_member's_sign": {"agree": 2, "disagree": 0}, "on_each_pair's_order": {"agree": 0, "disagree": 0, "too_close_to_tell": 1}, "mean_difference": 0.65, "mean_absolute_difference_as_percent_of_the_mean_size": 0.5, "mean_absolute_difference_in_changes_between_members_as_percent_of_their_mean_size": null}, "r²SCAN-D4 against ωB97M-V": {"on_each_member's_sign": {"agree": 2, "disagree": 0}, "on_each_pair's_order": {"agree": 0, "disagree": 0, "too_close_to_tell": 1}, "mean_difference": -17.3, "mean_absolute_difference_as_percent_of_the_mean_size": 12.3, "mean_absolute_difference_in_changes_between_members_as_percent_of_their_mean_size": null}, "LC-ωPBE-D3(BJ) against ωB97M-V": {"on_each_member's_sign": {"agree": 2, "disagree": 0}, "on_each_pair's_order": {"agree": 0, "disagree": 0, "too_close_to_tell": 1}, "mean_difference": 2.65, "mean_absolute_difference_as_percent_of_the_mean_size": 1.9, "mean_absolute_difference_in_changes_between_members_as_percent_of_their_mean_size": null}, "CCSD(T) against ωB97M-V": {"on_each_member's_sign": {"agree": 2, "disagree": 0}, "on_each_pair's_order": {"agree": 0, "disagree": 0, "too_close_to_tell": 1}, "mean_difference": 11.9, "mean_absolute_difference_as_percent_of_the_mean_size": 8.5, "mean_absolute_difference_in_changes_between_members_as_percent_of_their_mean_size": null}, "ωB97M-V in C-PCM against ωB97M-V": {"on_each_member's_sign": {"agree": 2, "disagree": 0}, "on_each_pair's_order": {"agree": 0, "disagree": 0, "too_close_to_tell": 1}, "mean_difference": 14.3, "mean_absolute_difference_as_percent_of_the_mean_size": 10.2, "mean_absolute_difference_in_changes_between_members_as_percent_of_their_mean_size": null}}}]}